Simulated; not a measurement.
{"material": "amorphous As₁₃Sb₁₀Se₇₇", "family": "chalcogenide glasses", "design": {"Ge": 0, "As": 13, "Sb": 10, "Si": 0, "Ga": 0, "chalcogens": {"Se": 100}}, "nominal_atomic_percent": {"As": 13, "Sb": 10, "Se": 77.0}, "method": "One small cell of this glass. Two learned potentials were used, both NEPs fitted to r²SCAN-D3. The second is the first, fitted further with 1,739 structures of Sb with S, Se or Te. The second quenched this cell from the melt, at the density of its own larger glasses. The first's quench, which is also among the runs, only gave the glass's own record its density. r²SCAN-D3 in the DFT code relaxed the atoms without spin, with the volume held, and HSE06 was run on the result. A gap lies between a cell's highest filled and lowest empty levels at Γ. The gap without tail states leaves about four orbitals per hundred atoms out of each band. The formation energy is from the elements' crystals, with no correction. The quench is many orders of magnitude faster than any real melt's, and the glass has no hydrogen or pores, so a deposited film may be denser or lighter. This composition may crystallise or unmix when it is really melted. The potentials' structures are approximate, which can leave the gaps a little too narrow, and the second's haven't been compared with measurements. No glass with Sb and without Ge was compared with measurements.", "check_against_measurements": "None of these values has been checked against measurements.", "atoms_in_the_cell": {"As": 10, "Sb": 8, "Se": 60}, "shows_crystalline_order": false, "formation_energy_ev_per_atom": -0.021, "r2scan_gap_ev": null, "r2scan_gap_without_tail_states_ev": 1.694, "hse06_gap_ev": null, "hse06_gap_without_tail_states_ev": 2.238, "relaxation": {"converged": true, "largest_force_left_ev_per_angstrom": 0.029}, "structure_from_the_learned_potential": {"cubic_cell_side_angstrom": 13.402, "positions_angstrom": {"As": [[2.401, 1.374, 7.571], [4.007, 7.226, 8.47], [1.476, 6.817, 5.873], [5.79, 6.109, 5.571], [8.069, 1.105, 5.079], [6.176, 8.056, 10.822], [12.084, 6.928, 12.28], [13.068, 10.23, 11.112], [10.227, 10.46, 4.361], [0.066, 1.931, 8.16]], "Sb": [[1.988, 12.718, 13.382], [10.299, 1.704, 1.693], [9.52, 7.735, 9.306], [3.063, 3.591, 0.984], [12.884, 4.032, 2.57], [9.592, 10.483, 0.688], [9.542, 4.551, 4.954], [0.436, 12.343, 5.669]], "Se": [[8.976, 4.056, 11.529], [5.468, 0.52, 0.735], [2.631, 6.407, 11.854], [11.643, 7.367, 2.636], [8.353, 0.865, 9.845], [4.754, 11.159, 4.302], [3.187, 3.653, 7.447], [5.024, 8.196, 6.501], [0.638, 2.775, 0.618], [11.888, 1.902, 3.738], [10.667, 4.252, 1.194], [3.844, 6.918, 0.415], [9.343, 12.034, 2.777], [2.273, 6.571, 3.609], [0.639, 8.621, 9.465], [5.922, 6.08, 9.432], [1.778, 11.376, 11.17], [6.684, 13.263, 8.537], [1.894, 1.058, 5.264], [9.289, 2.541, 6.551], [8.218, 12.014, 12.465], [12.833, 6.694, 9.948], [0.49, 1.706, 10.554], [3.896, 1.388, 2.235], [5.725, 1.955, 5.315], [6.267, 10.739, 12.804], [3.257, 10.687, 1.094], [7.663, 3.156, 9.809], [7.126, 9.376, 1.115], [13.262, 8.624, 5.546], [11.106, 3.937, 10.513], [2.827, 4.163, 11.495], [11.665, 1.751, 11.268], [11.051, 9.625, 8.222], [10.013, 8.103, 11.863], [7.589, 9.434, 9.477], [4.215, 9.126, 9.917], [8.067, 6.17, 6.4], [13.304, 8.83, 13.069], [9.52, 11.293, 7.698], [8.062, 2.235, 2.959], [13.167, 12.151, 1.236], [5.023, 12.625, 10.084], [8.311, 10.495, 5.839], [9.605, 8.313, 3.384], [0.006, 4.855, 5.974], [2.186, 10.942, 7.123], [5.915, 5.836, 0.019], [5.503, 3.156, 7.309], [13.289, 8.924, 3.238], [5.625, 2.081, 12.391], [6.418, 5.131, 2.212], [2.774, 4.254, 3.595], [2.604, 10.779, 3.347], [4.26, 11.816, 6.503], [6.154, 7.141, 3.416], [11.653, 12.287, 12.896], [4.083, 1.283, 10.771], [12.518, 13.189, 7.779], [11.284, 5.695, 6.575]]}}, "structure_relaxed_by_dft": {"cubic_cell_side_angstrom": 13.402, "positions_angstrom": {"As": [[2.241, 1.564, 7.965], [3.393, 7.116, 8.69], [1.268, 6.384, 5.539], [5.529, 6.116, 5.629], [7.402, 1.651, 4.603], [6.205, 8.147, 10.854], [12.477, 7.143, 11.801], [13.392, 10.641, 11.015], [10.189, 11.423, 3.977], [13.269, 1.957, 8.57]], "Sb": [[1.84, 12.556, 0.682], [10.22, 2.093, 1.8], [9.476, 7.626, 9.258], [3.476, 3.193, 1.524], [13.298, 3.186, 3.348], [9.218, 10.503, 0.633], [9.188, 5.221, 4.924], [0.515, 12.221, 6.283]], "Se": [[8.54, 3.457, 11.62], [5.197, 13.215, 0.978], [3.124, 4.646, 11.364], [11.349, 8.094, 2.341], [8.8, 0.74, 9.168], [5.12, 10.569, 4.409], [3.005, 3.818, 7.675], [4.348, 8.049, 6.639], [1.014, 2.653, 0.968], [11.588, 1.177, 3.767], [11.326, 4.434, 2.254], [2.609, 5.89, 0.044], [8.83, 12.52, 2.325], [1.497, 6.001, 3.165], [1.076, 8.052, 8.516], [6.191, 6.007, 9.633], [1.931, 11.96, 11.555], [6.828, 13.323, 8.235], [1.503, 1.124, 5.683], [8.784, 2.919, 6.088], [8.31, 11.769, 11.958], [13.266, 6.356, 9.61], [0.396, 2.267, 10.917], [4.149, 0.956, 2.848], [5.102, 2.351, 5.215], [6.135, 10.927, 12.445], [3.079, 10.266, 1.106], [8.44, 3.071, 9.289], [6.792, 9.605, 0.937], [0.052, 8.443, 5.425], [10.729, 4.151, 11.933], [5.424, 4.582, 11.369], [11.72, 1.941, 11.889], [10.725, 8.98, 7.394], [10.615, 8.64, 11.394], [7.521, 9.279, 9.187], [3.997, 8.891, 10.196], [7.7, 6.752, 6.483], [0.637, 8.837, 12.424], [10.092, 11.235, 7.453], [7.749, 2.852, 2.554], [12.765, 11.684, 1.09], [5.319, 12.603, 9.911], [8.526, 11.513, 5.707], [9.574, 9.07, 3.606], [12.994, 4.657, 6.238], [2.745, 11.248, 7.331], [4.476, 7.224, 0.329], [5.297, 3.335, 7.493], [13.296, 9.062, 3.166], [5.933, 1.379, 12.801], [5.999, 5.884, 1.593], [3.197, 4.394, 3.851], [3.191, 9.709, 3.375], [4.292, 12.228, 5.857], [6.422, 7.115, 3.514], [11.862, 12.045, 12.379], [4.456, 1.1, 10.978], [12.925, 12.948, 8.593], [10.967, 5.633, 6.856]]}}, "notes_on_the_results": {"why_null": "Values of r2scan_gap_ev and hse06_gap_ev that aren't known to be sound are left out."}, "run_times": ["the first learned potential's quench at 0.5 K/ps in LAMMPS, 4 melts to a run, 4 runs (400 atoms): 5,367 to 6,836 s each on 4 vCPUs (AMD EPYC).", "the second learned potential's quench at 0.5 K/ps in LAMMPS, 16 melts to a run: 6,352 s on 16 vCPUs (AMD EPYC).", "the second learned potential's quench of small cells in LAMMPS, 6 cells to a run: 90 s on 8 vCPUs (Intel Xeon).", "r²SCAN-D3 relaxation of the atoms in the DFT code, 6 cells to a run: 436 s on 16 vCPUs (AMD EPYC).", "HSE06 single point, 6 cells to a run: 143 s on 16 vCPUs (AMD EPYC).", "r²SCAN-D3 single point, 6 cells to a run: 176 s on 16 vCPUs (Intel Xeon)."]}